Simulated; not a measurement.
{"subject": "Diffusion of F as an interstitial along the coherent interface of C54 TiSi2(001) with O-terminated α-quartz SiO2(0001)", "series": ["Interstitials diffusing along the coherent interface of C54 TiSi2(001) with O-terminated α-quartz SiO2(0001), in which the moving element changes", "Diffusion of F as an interstitial along interfaces of TiSi2 (C54), in which the liner or cap changes"], "method": "Plane-wave PAW r²SCAN, at a cutoff of 570 eV, with no spin–orbit coupling, zero-point energy, tunnelling or entropy. The periodic cell has 108 sites and one defect, 8.2 Å from its images. Its size is fixed, as are the atoms at its second interface, 12.8 Å away through the TiSi2 and 11.5 Å on the other side. The perfect crystal's cell has 96 sites, and meshes that are about as dense. A learned potential proposed the defect's forms and the hops between them, some of several atoms at once, from 4.5 Å into the TiSi2, where heights are negative, to 1.0 Å beyond the interface. The guest wasn't tried on the sites of the SiO2 or inside that, where it may lie lower. An optimiser of ours then relaxed on r²SCAN's forces the forms that might be lowest, and the forms and saddles of the lowest routes, aiming at 0.03 eV/Å, on 6 k-points and with a Gaussian smearing of 0.25 eV. Those runs had no spin. For some lesser hop it found only a path that stays under the route's top, and no saddle. Hops in which atoms pass from site to site in a ring round the cell, or that take an antisite about half its width from the rest of the defect, were left out. Each relaxed hop was traced from end to end, in steps that move no atom by more than about 1 Å, so a short one may have no points but its ends and its top. No frequencies were calculated. Each energy is a single point on 41 k-points, with a search for lower electronic states, extrapolated from a smearing of 0.15 eV. There the program solves a few k-points and interpolates to the rest, and the search's trials take a coarser mesh. The other methods are such single points on r²SCAN's deciding structures, on 41 k-points, scaled to their own volume of TiSi2: PBEsol (510 eV, lengths × 0.996) and RPBE (510 eV, lengths × 1.0114). Lengths, charges and moments are r²SCAN's. A route is a chain of hops that carries F on without end, at least partly along the named direction, and its migration barrier is its highest point over that defect's lowest form. Each migration barrier counts from the lowest state in its own cell, so where the interface binds the mover it can have a higher one than the crystal and still carry more.", "known_errors": "In random cases without a gap, a second search, twice as hard and on another potential, changed the easiest direction's value by 0.03 eV on average (2% of the mean value), and by over 0.1 eV in 4 of 32, and the other direction's by 0.02 eV on average (1% of the mean value), and by over 0.1 eV in 3 of 32. In tests, mostly of metals' grain boundaries, a new search in a cell of about twice the area changed the easiest direction's value by 0.15 eV on average (8% of the mean value), and by over 0.1 eV in 7 of 12, and the other direction's by 0.13 eV on average (6% of the mean value), and by over 0.1 eV in 3 of 11. One ordered boundary or interface at 0 K isn't a real one, which is more disordered and has many routes.", "lab_check": "This sort missed its lab check, of activation energies along wires' interfaces. Differences between liners or caps were off by 0.39 eV, or 128% of their measured size. Real liners and caps are often amorphous, and ours are crystals.", "clean_interface": {"method": "r²SCAN", "surface_cells_of_wire_and_partner": [1, 1], "angle_between_their_shortest_lattice_vectors_deg": 0.1, "wire_strain_percent": 0, "partner_principal_strains_percent": [-2.9, -3.4], "wire_thickness_A": 12.8, "partner_thickness_A": 11.4, "wire_atoms_in_a_full_layer": 9, "wire_atoms_added_at_the_interface": -6, "wires_outer_layers": [{"atoms": 3, "spacing_from_the_partners_first_layer_A": 0.36}, {"atoms": 9, "spacing_from_the_partners_first_layer_A": 2.23}], "pairs_across_the_interface": {"Si-O": {"shortest_A": 1.65, "within_2.12_A": {"pairs_per_nm2": 6.8, "mean_A": 1.7}}, "Si-Si": {"shortest_A": 2.88}, "Ti-O": {"shortest_A": 1.94, "within_2.71_A": {"pairs_per_nm2": 11.9, "mean_A": 2.22}}, "Ti-Si": {"shortest_A": 2.91, "within_3.25_A": {"pairs_per_nm2": 3.4, "mean_A": 3.07}}}, "work_of_parting_one_layer_within_the_wire_J_m2": 3.26, "found_by": "learned potentials' searches over translations and the number of the wire's formula units, with the lowest forms relaxed in r²SCAN. The orientation and termination were chosen, and the interface was kept sharp."}, "in_the_perfect_crystal": [{"defect": "F as an interstitial", "searched": {"PET-MAD": {"starts": 33, "forms": 4, "paths": 138}, "r²SCAN": {"forms": 4, "paths": 5, "further_tops_looked_at": 2}}, "forms": [{"form": "A", "F": {"neighbours_A": {"Si": [1.73], "Ti": [1.97, 2.13]}, "next_atom_beyond_those_A": 2.63, "Voronoi_volume_A3": 11.0, "Bader_charge_e": -0.95}, "atoms_between_sites": ["F", "Si"], "host_atoms_well_off_their_sites": 1, "over_the_lowest_form_eV": {"r²SCAN": 0.0}}, {"form": "B", "F": {"neighbours_A": {"Si": [1.77, 2.11], "Ti": [2.27, 2.31]}, "next_atom_beyond_those_A": 2.72, "Voronoi_volume_A3": 11.3, "Bader_charge_e": -0.99}, "atoms_between_sites": ["F", "Si"], "host_atoms_well_off_their_sites": 1, "over_the_lowest_form_eV": {"r²SCAN": 0.03}}, {"form": "C", "F": {"neighbours_A": {"Si": [1.73], "Ti": [1.98, 2.05]}, "next_atom_beyond_those_A": 2.48, "Voronoi_volume_A3": 10.6, "Bader_charge_e": -0.96}, "over_the_lowest_form_eV": {"r²SCAN": 0.15}}], "main_hops": [{"hop": 1, "between_forms": ["B", "A"], "atoms_that_move_A": [["F", 1.55]], "F_at_the_top": {"neighbours_A": {"Si": [1.72], "Ti": [2.0]}, "next_atom_beyond_those_A": 2.35, "Voronoi_volume_A3": 11.7, "Bader_charge_e": -0.96}, "top_over_its_two_ends_eV": {"r²SCAN": [0.2, 0.23]}, "top_over_the_lowest_form_eV": {"r²SCAN": 0.23}}, {"hop": 2, "between_forms": ["C", "C"], "atoms_that_move_A": [["F", 0.88]], "F_at_the_top": {"neighbours_A": {"Si": [1.73], "Ti": [1.95]}, "next_atom_beyond_those_A": 2.38, "Voronoi_volume_A3": 10.6, "Bader_charge_e": -0.95}, "top_over_its_two_ends_eV": {"r²SCAN": [0.08, 0.08]}, "top_over_the_lowest_form_eV": {"r²SCAN": 0.23}}, {"hop": 3, "between_forms": ["A", "C"], "atoms_that_move_A": [["F", 1.51]], "F_at_the_top": {"neighbours_A": {"Ti": [1.95, 2.05], "Si": [2.04, 2.13]}, "next_atom_beyond_those_A": 2.66, "Voronoi_volume_A3": 11.2, "Bader_charge_e": -0.91}, "top_over_its_two_ends_eV": {"r²SCAN": [0.35, 0.19]}, "top_over_the_lowest_form_eV": {"r²SCAN": 0.35}}], "lowest_route_in_any_direction": {"hops_in_a_repeat": 10, "repeat_A": 8.34, "highest_hop": 3, "migration_barrier_eV": {"r²SCAN": 0.35, "PBEsol": 0.29, "RPBE": 0.27}}}], "at_the_interface": [{"defect": "F as an interstitial", "searched": {"PET-MAD": {"starts": 220, "forms": 60, "paths": 124}, "r²SCAN": {"forms": 8, "paths": 7, "further_tops_looked_at": 19}}, "forms": [{"form": "A", "F": {"height_A": 0.32, "neighbours_A": {"Si": [1.66]}, "next_atom_beyond_those_A": 2.69, "Voronoi_volume_A3": 16.5, "Bader_charge_e": -0.91}, "over_the_lowest_form_eV": {"r²SCAN": 0.0}}, {"form": "B", "F": {"height_A": 0.76, "neighbours_A": {"Si": [1.62]}, "next_atom_beyond_those_A": 2.4, "Voronoi_volume_A3": 14.3, "Bader_charge_e": -0.91, "moment_muB": 0.0}, "over_the_lowest_form_eV": {"r²SCAN": 0.42}}, {"form": "C", "F": {"height_A": -0.03, "neighbours_A": {"Si": [1.74]}, "next_atom_beyond_those_A": 2.16, "Voronoi_volume_A3": 15.6}, "over_the_lowest_form_eV": {"r²SCAN": 0.76}}, {"form": "D", "F": {"height_A": -0.15, "neighbours_A": {"Si": [1.93], "Ti": [2.03, 2.08]}, "next_atom_beyond_those_A": 2.31, "Voronoi_volume_A3": 12.2, "moment_muB": 0.01}, "over_the_lowest_form_eV": {"r²SCAN": 1.48}}], "main_hops": [{"hop": 1, "between_forms": ["A", "C"], "atoms_that_move_A": [["F", 1.94]], "F_at_the_top": {"height_A": 0.0, "neighbours_A": {"Si": [2.11, 2.29], "Ti": [2.11], "O": [2.41, 2.68]}, "next_atom_beyond_those_A": 3.1, "Voronoi_volume_A3": 16.0, "Bader_charge_e": -0.82}, "top_over_its_two_ends_eV": {"r²SCAN": [1.05, 0.29]}, "top_over_the_lowest_form_eV": {"r²SCAN": 1.05}}, {"hop": 2, "between_forms": ["C", "B"], "atoms_that_move_A": [["F", 2.8]], "F_at_the_top": {"height_A": 0.52, "neighbours_A": {"Ti": [2.09], "O": [2.27], "Si": [2.29]}, "next_atom_beyond_those_A": 2.54, "Voronoi_volume_A3": 13.9, "Bader_charge_e": -0.79, "moment_muB": 0.0}, "top_over_its_two_ends_eV": {"r²SCAN": [0.72, 1.06]}, "top_over_the_lowest_form_eV": {"r²SCAN": 1.48}}, {"hop": 3, "between_forms": ["A", "D"], "atoms_that_move_A": [["F", 3.03]], "F_at_the_top": {"height_A": 0.04, "neighbours_A": {"Ti": [2.02, 2.06]}, "next_atom_beyond_those_A": 2.32, "Voronoi_volume_A3": 13.9, "moment_muB": 0.0}, "top_over_its_two_ends_eV": {"r²SCAN": [1.7, 0.22]}, "top_over_the_lowest_form_eV": {"r²SCAN": 1.7}}], "lowest_route_along_[110]": {"hops_in_a_repeat": 4, "repeat_A": {"[110]": 7.16, "the normal to [110]": 4.13}, "highest_hop": 3, "migration_barrier_eV": {"r²SCAN": 1.7, "PBEsol": 1.62, "RPBE": 1.68}}, "lowest_route_along_the_normal_to_[110]": {"hops_in_a_repeat": 4, "repeat_A": {"[110]": 7.16, "the normal to [110]": 4.13}, "highest_hop": 3, "migration_barrier_eV": {"r²SCAN": 1.7, "PBEsol": 1.62, "RPBE": 1.68}}}], "result": {"in the perfect crystal": {"migration_barrier_eV": {"r²SCAN": 0.35, "PBEsol": 0.29, "RPBE": 0.27}}, "along [110]": {"migration_barrier_eV": {"r²SCAN": 1.7, "PBEsol": 1.62, "RPBE": 1.68}}, "along the normal to [110]": {"migration_barrier_eV": {"r²SCAN": 1.7, "PBEsol": 1.62, "RPBE": 1.68}}, "segregation_energy_eV_negative_if_bound": {"r²SCAN": -3.74, "PBEsol": -3.73, "RPBE": -3.68}, "easiest_top_over_the_lowest_state_in_the_perfect_crystal_eV": {"r²SCAN": -2.04, "PBEsol": -2.11, "RPBE": -2.0}, "easiest_direction_less_the_perfect_crystal_eV": {"r²SCAN": 1.35, "PBEsol": 1.33, "RPBE": 1.41}, "agreement": "The methods agree on the sign. In r²SCAN, PBEsol and RPBE the migration barrier is higher along the interface. They span 0.08 eV, or 6% of the largest.", "with_the_segregation_energy_counted": {"about": "That difference plus the segregation energy is the change in the activation energy of the flux that this defect carries, while it's dilute and in equilibrium with the perfect crystal. A strongly bound one soon fills its sites, and then gains less. Another defect may carry more.", "easiest_direction_less_the_perfect_crystal_eV": {"r²SCAN": -2.39, "PBEsol": -2.4, "RPBE": -2.27}, "agreement": "The methods agree on the sign. In r²SCAN, PBEsol and RPBE that flux has a lower activation energy along the interface. They span 0.13 eV, or 5% of the largest."}, "log10_rates": {"about": "The common logarithm of (kT/h) exp(−E/kT), per second, with that migration barrier as E. The prefactor is assumed, and entropies and correlation are left out, so it may be off by a few powers of ten. It's for a defect that is already there.", "at_100_C": {"easiest direction": {"r²SCAN": -10.1, "PBEsol": -9.0, "RPBE": -9.8, "spread": 1.1}, "perfect crystal": {"r²SCAN": 8.2, "PBEsol": 9.0, "RPBE": 9.2, "spread": 1.0}}, "at_400_C": {"easiest direction": {"r²SCAN": 0.4, "PBEsol": 1.0, "RPBE": 0.6, "spread": 0.6}, "perfect crystal": {"r²SCAN": 10.5, "PBEsol": 11.0, "RPBE": 11.1, "spread": 0.6}}}}, "structures": {"of": "F as an interstitial, at the interface, relaxed in r²SCAN", "cell_A": [[7.1153, 4.1324, 0.0], [-7.1577, 4.1324, 0.0], [-1.769, 0.4366, 24.2586]], "interface_at_z_A": 12.13, "symbols": "Ti Si Si Ti Si Si Ti Si Si Si Si Si O O O O O O Ti Si Si Ti Si Si Ti Si Si Ti Si Si Ti Si Si Ti Si Si Ti Si Si Ti Si Si Ti Si Si Ti Si Si Ti Si Si Ti Si Si Ti Si Si Ti Si Si Ti Si Si Si Ti Si O O O O O O Si Si Si O O O O O O Si Si Si O O O O O O Si Si Si O O O O O O Si Si Si O O O O O O F", "lowest_form_A": [[-0.74, 3.1, 24.09], [-5.93, 4.08, 0.25], [-3.81, 5.6, 0.04], [-3.14, 7.23, 24.09], [-1.17, 4.09, 0.25], [0.94, 5.61, 0.06], [-5.5, 3.09, 24.1], [3.59, 4.08, 0.24], [-1.42, 1.47, 0.06], [-2.28, 0.86, 21.63], [-4.68, 4.95, 21.62], [0.07, 4.98, 21.63], [-2.79, 7.75, 22.32], [-5.15, 3.6, 22.32], [-0.38, 3.61, 22.32], [-4.78, 6.1, 22.79], [-0.05, 6.12, 22.8], [-2.4, 2.0, 22.81], [-0.17, 0.68, 2.2], [-4.94, 3.38, 2.28], [2.2, 2.07, 2.24], [-2.57, 4.81, 2.2], [-0.19, 3.38, 2.28], [-0.2, 6.2, 2.25], [2.19, 4.81, 2.19], [4.57, 3.38, 2.28], [-2.56, 2.08, 2.25], [-4.94, 4.81, 4.39], [2.23, 6.18, 4.38], [-2.58, 3.42, 4.37], [-0.18, 4.81, 4.39], [-0.13, 2.06, 4.39], [2.18, 3.42, 4.36], [4.59, 4.8, 4.39], [-2.52, 6.18, 4.39], [-0.24, 7.55, 4.37], [1.0, 6.88, 6.5], [3.36, 5.47, 6.5], [-3.71, 4.15, 6.51], [-1.36, 2.73, 6.53], [0.99, 1.35, 6.51], [1.05, 4.12, 6.5], [3.4, 2.73, 6.51], [-1.4, 5.47, 6.54], [5.81, 4.13, 6.54], [-3.7, 2.72, 8.63], [3.44, 4.12, 8.63], [-1.36, 1.34, 8.68], [1.02, 2.74, 8.66], [-6.11, 4.14, 8.64], [-3.76, 5.49, 8.64], [-1.34, 6.85, 8.73], [-1.34, 4.12, 8.68], [1.0, 5.47, 8.57], [2.19, 4.76, 10.74], [4.56, 3.49, 10.75], [-2.58, 1.91, 10.83], [-0.09, 0.71, 10.9], [-5.04, 3.3, 10.64], [2.17, 1.97, 10.8], [-2.68, 4.73, 10.77], [-1.56, 3.08, 12.52], [-0.16, 3.55, 10.77], [-0.06, 6.03, 10.86], [-5.02, 4.43, 12.76], [3.21, 3.04, 12.56], [2.43, 4.5, 12.98], [-6.98, 4.72, 12.92], [-2.58, 4.4, 13.1], [-3.1, 6.81, 13.94], [-5.03, 2.86, 13.83], [-0.86, 2.69, 13.97], [-2.44, 5.42, 14.43], [2.42, 5.52, 14.3], [-0.08, 1.32, 14.35], [3.89, 5.49, 14.95], [-5.71, 5.59, 14.92], [-0.98, 5.57, 15.01], [-3.36, 4.77, 15.58], [1.44, 4.86, 15.42], [-0.88, 0.52, 15.5], [4.78, 4.93, 16.17], [-4.83, 5.02, 16.19], [0.02, 5.01, 16.15], [4.23, 3.56, 16.78], [-5.38, 3.63, 16.76], [-0.46, 3.58, 16.73], [-4.83, 6.07, 17.41], [0.02, 6.0, 17.42], [-2.28, 1.87, 17.37], [3.32, 3.06, 18.02], [0.91, 7.2, 18.02], [-1.37, 3.06, 17.98], [2.4, 4.24, 18.62], [-7.16, 4.19, 18.65], [-2.33, 4.2, 18.58], [-2.88, 6.65, 19.19], [-5.19, 2.57, 19.18], [-0.41, 2.55, 19.17], [-2.3, 5.27, 19.8], [2.46, 5.33, 19.82], [-7.06, 5.3, 19.83], [-3.14, 1.36, 20.35], [-5.54, 5.46, 20.34], [-0.8, 5.47, 20.34], [-3.17, 4.79, 21.06], [1.58, 4.87, 21.09], [-7.93, 4.87, 21.11], [-7.62, 2.08, 12.45]], "top_of_the_easiest_route_A": [[-0.74, 3.1, 24.09], [-5.93, 4.08, 0.25], [-3.81, 5.6, 0.04], [-3.14, 7.23, 24.09], [-1.17, 4.09, 0.25], [0.94, 5.61, 0.06], [-5.5, 3.09, 24.1], [3.59, 4.08, 0.24], [-1.42, 1.47, 0.06], [-2.28, 0.86, 21.63], [-4.68, 4.95, 21.62], [0.07, 4.98, 21.63], [-2.79, 7.75, 22.32], [-5.15, 3.6, 22.32], [-0.38, 3.61, 22.32], [-4.78, 6.1, 22.79], [-0.05, 6.12, 22.8], [-2.4, 2.0, 22.81], [-0.18, 0.69, 2.19], [-4.95, 3.4, 2.28], [2.19, 2.08, 2.25], [-2.58, 4.82, 2.19], [-0.19, 3.4, 2.28], [-0.21, 6.22, 2.24], [2.18, 4.82, 2.19], [4.57, 3.39, 2.27], [-2.57, 2.1, 2.24], [-4.97, 4.83, 4.39], [2.2, 6.21, 4.37], [-2.62, 3.44, 4.37], [-0.21, 4.83, 4.38], [-0.17, 2.08, 4.38], [2.14, 3.43, 4.37], [4.54, 4.83, 4.37], [-2.57, 6.21, 4.39], [-0.27, 7.57, 4.36], [0.96, 6.9, 6.49], [3.3, 5.5, 6.5], [-3.76, 4.17, 6.52], [-1.4, 2.77, 6.52], [0.96, 1.41, 6.5], [1.01, 4.18, 6.52], [3.35, 2.77, 6.53], [-1.44, 5.48, 6.49], [5.76, 4.19, 6.47], [-3.72, 2.75, 8.62], [3.36, 4.2, 8.66], [-1.41, 1.38, 8.69], [0.98, 2.79, 8.67], [-6.31, 4.2, 8.54], [-3.83, 5.54, 8.7], [-1.49, 6.91, 8.54], [-1.38, 4.18, 8.65], [0.95, 5.56, 8.67], [2.18, 4.86, 10.93], [4.63, 3.53, 10.7], [-2.54, 1.96, 10.83], [-0.13, 0.61, 10.91], [-4.95, 3.78, 10.43], [2.01, 2.12, 10.96], [-2.61, 4.83, 10.81], [-1.39, 3.02, 12.53], [-0.14, 3.71, 10.77], [-0.34, 6.26, 10.63], [-5.1, 4.1, 12.84], [3.41, 3.02, 12.54], [2.65, 4.42, 13.11], [-7.02, 4.46, 13.01], [-2.33, 4.35, 13.09], [-2.96, 6.7, 13.92], [-4.65, 2.87, 14.19], [-0.68, 2.59, 13.97], [-2.25, 5.34, 14.41], [2.67, 5.43, 14.44], [0.05, 1.21, 14.38], [4.16, 5.29, 15.0], [-5.49, 5.44, 14.77], [-0.74, 5.54, 14.9], [-3.12, 4.76, 15.64], [1.64, 4.81, 15.53], [-0.61, 0.55, 15.69], [5.01, 4.89, 16.29], [-4.64, 5.0, 16.14], [0.17, 5.02, 16.15], [4.47, 3.52, 16.92], [-5.2, 3.68, 16.83], [-0.39, 3.64, 16.76], [-4.74, 6.16, 17.25], [0.1, 6.08, 17.36], [-2.18, 1.9, 17.41], [3.37, 3.08, 18.02], [0.98, 7.25, 18.02], [-1.3, 3.11, 18.0], [2.44, 4.27, 18.57], [-7.12, 4.24, 18.63], [-2.3, 4.23, 18.59], [-2.96, 6.62, 19.27], [-5.19, 2.59, 19.22], [-0.35, 2.61, 19.2], [-2.31, 5.27, 19.83], [2.47, 5.32, 19.81], [-7.04, 5.33, 19.83], [-3.14, 1.35, 20.35], [-5.52, 5.46, 20.34], [-0.8, 5.49, 20.36], [-3.16, 4.76, 21.09], [1.57, 4.84, 21.06], [-7.93, 4.88, 21.09], [-5.56, 2.2, 12.17]]}, "notes_on_the_results": {"doubts": ["For F as an interstitial, in the perfect crystal: its lowest form also has Si of the clean cell over 0.7 Å from any site, as when the guest pushes an atom aside or takes its place."]}, "run_times": ["search for forms and paths on the learned potential PET-MAD (109 atoms): 3,562 s on 16 vCPUs (AMD EPYC).", "r²SCAN relaxations of forms, paths and saddles in the DFT code, 15 runs (109 atoms): 8 to 120 s each on one H100.", "force constants on the learned potential PET-MAD, from which DFT's optimiser starts, 9 runs (109 atoms): 28 to 114 s each on 8 vCPUs (AMD EPYC, Intel Xeon).", "search for forms and paths on the learned potential PET-MAD, 19 runs (97 to 109 atoms): 2 to 1,504 s each on 8 vCPUs (AMD EPYC, Intel Xeon).", "r²SCAN single point, with a search for lower electronic states, in the DFT code, 11 runs (96 to 109 atoms): 511 to 1,112 s each on 8 vCPUs (AMD EPYC 9755, Intel Xeon).", "r²SCAN single point, with a search for lower electronic states, in the DFT code, in which at least one calculation stopped for want of memory, 4 runs (109 atoms): 724 to 1,064 s each on 8 vCPUs (AMD EPYC 9755).", "r²SCAN single point, with a search for lower electronic states, in the DFT code, 4 runs (109 atoms): 41 to 46 s each on one H100.", "PBEsol stresses of the perfect crystal, for its lattice, in the DFT code (6 atoms): 76 s on 16 vCPUs (AMD EPYC).", "PBEsol single point, with a search for lower electronic states, in the DFT code, 7 runs (96 to 109 atoms): 291 to 381 s each on 8 vCPUs (AMD EPYC, AMD EPYC 9755, Intel Xeon).", "RPBE stresses of the perfect crystal, for its lattice, in the DFT code (6 atoms): 59 s on 16 vCPUs (AMD EPYC).", "RPBE single point, with a search for lower electronic states, in the DFT code, 7 runs (96 to 109 atoms): 208 to 433 s each on 8 vCPUs (AMD EPYC, AMD EPYC 9755, Intel Xeon).", "r²SCAN relaxations of forms, paths and saddles in the DFT code, 10 runs (97 atoms): 222 to 778 s each on 8 vCPUs (AMD EPYC, AMD EPYC 9755, Intel Xeon, Intel Xeon 6975P-C)."]}